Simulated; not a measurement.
{"film": "amorphous In₂O₃", "defect": "an oxygen vacancy", "series": "Oxygen vacancies in amorphous In₂O₃, from site to site", "method": "Plane-wave PAW DFT in our DFT code, at the one k-point (¼, ¼, ¼) and at the film's own fixed lattice. r²SCAN found the structures, with the middle of a smooth cutoff at 330 eV in the searches and then at 540 eV. HSE06, DD-PBE0 and HISS are single points at those structures, at 510 eV. DD-PBE0 has 1/ε∞ = 0.243 of exact exchange, by the film's calculated ε∞, and HISS is a double range-separated hybrid. An even number of electrons was relaxed without spin, and then tested for a lower magnetic state in r²SCAN, but in the hybrids only at saddles with a narrow gap. \"HSE06, relaxed\" is no single point, but has each structure converged again in HSE06. At each charge DFT relaxed starting structures about the site, and for a full shell that stayed there a learned potential proposed more. The lowest form at the site was taken, which needn't be the lowest in the cell. Where hops were searched, it then settled, step by step, into any lower minimum that it reaches with its electrons kept, either over less than 0.2 eV or, if that minimum is no hop away, by a way no higher than its lowest hop. Values are for the settled form unless they say otherwise. A vacancy lies at that O site of the perfect film which is left over when all O are matched to those by the least movement, so it can move while trapped electrons stay on some of the same metals. An ionised one often settles at another site, and its main level then includes that move. Annealing, which wasn't done, would let an ionised one find lower sites and the glass close up further about it, and so raise its levels. A hop moves an O or H by over 1.5 Å to another site, or changes what an H is bonded to. It keeps any trapped electrons at every minimum and saddle on its way, and in r²SCAN has a barrier back of at least 0.15 eV. Its barrier is r²SCAN's highest saddle over the start, with no zero-point energy or correction for images. Where it has several, those within 0.1 eV of that one were tested too, and some lower ones, as where its prefactor is large. Its rate adds the waiting time over any of them that lengthens the wait by a quarter or more in some method. An untested one may still be the slowest. A rate is along that one way, and counts no time in any minimum but the start. A hop's end may fall further. A single hop may be undone, so these aren't the activation energies of diffusion. Climbing-image nudged elastic bands (NEBs) ran towards the likeliest neighbouring minima. A saddle was sought at each hump, and any that converged was relaxed down both sides, until saddles, or NEBs with no hump, joined the two ends, or a few rounds had run. The lowest hops found are given, with each sort of end in turn. Rates are from harmonic transition-state theory with quantum modes and no thermal expansion, times Skodje and Truhlar's tunnelling factor for a parabolic barrier. A prefactor is one saddle's rate divided by exp(−barrier/kT), so it includes the zero-point energy, which the barrier leaves out. Every method's rate has r²SCAN's prefactor, in which any other mode within 15 cm⁻¹ of zero counts as 15. The modes are the whole cell's, at the lower cutoff. Structures and charges are r²SCAN's. In, Ga and Zn count as bonded to O within 2.65, 2.35 and 2.5 Å, and to H within 2.45, 2.2 and 2.25. A bond to O is broken or made if it passes that by 0.15 Å on both sides. Coordinates are in Å from the O, the vacant site, the H or the middle of two H.", "film's_making": "The film is modelled by 7 cubic, periodic and stoichiometric cells of 180 atoms, with no surface and no hydrogen of their own. A learned potential cooled each from a melt, at 30 K/ps from 1,900 to 700 K, at no pressure. Most compositions were cooled more slowly, but those like this one then tend to crystallise. 5 more of this film's cells were dropped for beginning to crystallise. r²SCAN relaxed the cells to zero pressure, though a cube keeps a shear stress of about 1 GPa, and aged them: it put a vacancy (neutral, and +2) or a proton at each O, or a hydride beside each metal atom, relaxed, undid that and relaxed again, and kept any form that was over 0.04 eV lower with no O–O or metal–metal bond. A wider search can still find lower ones. A sputtered or ALD film isn't made so, and its structure may differ.", "known_errors": "At 34 sites r²SCAN's search was repeated with twice the effort and another seed. Of their 50 lowest barriers, 37 stayed within 0.05 eV. The rest moved by a median of 24%, and three several-fold, mostly as the defect began in another form. At the full cutoff and with opposite finite differences, 12 hops' r²SCAN prefactors moved by 0.08 of a decade (root mean square; 20%), but the harmonic approximation itself wasn't tested. Converged again in cells eight times as large, in r²SCAN at the lower cutoff, 61 barriers moved by 0.10 eV (root mean square; 12% of their mean), and most where the defect rearranges the film widely. Nine more had saddles whose filled level lay over r²SCAN's conduction edge or within 0.3 eV of it, and at least four of those ionised. Even with their electrons kept at the defect, the nine fell by 25% on average (17% in HSE06 at those structures), and two by over 75%. At the same structures, 31 r²SCAN barriers differed in VASP by 0.05 eV (root mean square; 6%). Against the RPA at the same structures, 36 barriers of defects with H were on average 12% lower in r²SCAN, and 7 to 8% in HSE06 and DD-PBE0, while HISS's scattered by 12%. For 24 of bare vacancies, the root mean square difference was 5% in HSE06 and DD-PBE0, 10% in r²SCAN and 14% in HISS. ", "lab_check": "We found no measured barrier or rate that is known to be this defect's, so these values are unchecked. Models of films' anneals and transistors' drift that were built on like calculations have missed their tests against measurements.", "cell": {"atoms": "In72 O108", "side_Å": 13.55, "film's_density_g/cm³": 6.77}, "site": "cell 2, site 152 (In4), an O that was chosen at random, apart from its cell's others", "charges": [{"charge": "+2", "start": {"vacant_O_site_in_the_perfect_film": {"its_metals_(and_how_many_O_each_has)": "In at 2.12 Å (6 O), In at 2.15 Å (5 O), In at 2.17 Å (5 O), In at 2.47 Å (5 O)", "Bader_charge_e": -1.29, "electron's_potential_energy_over_the_mean_at_O_eV": -0.19}}, "search": "12 relaxations at neighbouring places, 24 NEBs and 21 saddles", "hops": [{"hop": "the vacancy moves", "saddles_on_the_way": 1, "film's_change": {"furthest_move": "O by 1.58 Å", "move_over_0.5_Å": "2 O and 1 In", "bonds_broken": "3 In–O", "bonds_made": "1 In–O"}, "saddle": {"its_unstable_mode_moves_most": "O", "moving_O's_metals": "In at 2.02 Å (4 O), In at 2.18 Å (5 O)", "atoms_within_3.5_Å_of_the_moving_O_xyz": "O 0.00 0.00 0.00; In -2.01 0.02 0.19; In 1.02 1.29 -1.43; In 0.59 1.65 2.25; O -0.90 2.23 -1.63; In 0.12 -2.78 -0.90; O 2.01 0.08 2.16; O 2.82 0.43 -0.87; O 1.89 -2.62 0.17; O -2.73 -1.42 -1.09", "imaginary_wavenumber_cm⁻¹": 159}, "end": {"metals_about_the_emptied_site": "In3"}, "end_over_the_start_eV": {"r²SCAN": -0.1, "HSE06": -0.13, "DD-PBE0": -0.12, "HISS": -0.14, "HSE06, relaxed": -0.13}, "barrier_eV": {"r²SCAN": 0.38, "HSE06": 0.4, "DD-PBE0": 0.4, "HISS": 0.47, "HSE06, relaxed": 0.4}, "barrier's_range_across_methods": {"eV": 0.09, "percent_of_their_mean": 22}, "zero-point_change_eV": -0.01, "rates": {"100 °C": {"prefactor_THz": 4.0, "log10_of_the_rate_per_second": {"r²SCAN": 7.4, "HSE06": 7.2, "DD-PBE0": 7.2, "HISS": 6.2, "HSE06, relaxed": 7.3}, "range_in_decades": 1.2}, "250 °C": {"prefactor_THz": 4.0, "log10_of_the_rate_per_second": {"r²SCAN": 8.9, "HSE06": 8.8, "DD-PBE0": 8.7, "HISS": 8.0, "HSE06, relaxed": 8.8}, "range_in_decades": 0.9}, "400 °C": {"prefactor_THz": 4.0, "log10_of_the_rate_per_second": {"r²SCAN": 9.7, "HSE06": 9.6, "DD-PBE0": 9.6, "HISS": 9.0, "HSE06, relaxed": 9.6}, "range_in_decades": 0.7}}}, {"hop": "the vacancy moves", "saddles_on_the_way": 2, "at_the_highest": "a rearrangement on the way", "film's_change": {"furthest_move": "O by 1.52 Å", "move_over_0.5_Å": "3 O and 2 In", "bonds_broken": "4 In–O", "bonds_made": "5 In–O"}, "saddle": {"its_unstable_mode_moves_most": "O", "moving_O's_metals": "In at 2.07 Å (5 O), In at 2.17 Å (5 O), In at 2.21 Å (5 O)", "atoms_within_3.5_Å_of_the_moving_O_xyz": "O 0.00 0.00 0.00; In 1.08 1.52 -0.91; In -1.94 0.12 -0.97; In 0.30 -2.11 0.59; O -1.28 -2.01 -1.09; O -1.01 1.80 -1.83; O 1.69 -0.24 2.45; O -0.69 -1.79 2.35; In 0.19 1.19 2.91; O 2.27 -2.22 0.11; In -0.03 -1.83 -2.70; O -3.24 -0.29 0.54; O 3.07 1.21 -0.30", "imaginary_wavenumber_cm⁻¹": 41}, "end": {"metals_about_the_emptied_site": "In4"}, "end_over_the_start_eV": {"r²SCAN": 0.31, "HSE06": 0.35, "DD-PBE0": 0.35, "HISS": 0.39, "HSE06, relaxed": 0.36}, "barrier_eV": {"r²SCAN": 0.58, "HSE06": 0.6, "DD-PBE0": 0.6, "HISS": 0.63, "HSE06, relaxed": 0.62}, "barrier's_range_across_methods": {"eV": 0.05, "percent_of_their_mean": 8}, "zero-point_change_eV": -0.01, "other_saddles_that_slow_it": [{"over_r²SCAN's_highest_eV": {"r²SCAN": -0.07, "HSE06": -0.04, "DD-PBE0": -0.04, "HISS": -0.01}, "imaginary_wavenumber_cm⁻¹": 70, "zero-point_change_eV": -0.02, "prefactor_THz": {"100 °C": 8.9, "250 °C": 8.8, "400 °C": 8.8}}], "rates": {"100 °C": {"prefactor_THz": 4.4, "log10_of_the_rate_per_second": {"r²SCAN": 4.7, "HSE06": 4.5, "DD-PBE0": 4.5, "HISS": 4.0, "HSE06, relaxed": 4.2}, "range_in_decades": 0.7}, "250 °C": {"prefactor_THz": 4.5, "log10_of_the_rate_per_second": {"r²SCAN": 7.0, "HSE06": 6.8, "DD-PBE0": 6.8, "HISS": 6.4, "HSE06, relaxed": 6.6}, "range_in_decades": 0.5}, "400 °C": {"prefactor_THz": 4.5, "log10_of_the_rate_per_second": {"r²SCAN": 8.2, "HSE06": 8.1, "DD-PBE0": 8.1, "HISS": 7.8, "HSE06, relaxed": 7.9}, "range_in_decades": 0.4}}, "notes": ["Its rates count the other saddle given too, while the barrier and the prefactor beside them are those of r²SCAN's highest alone. A height over it is from single points at both saddles, as the search left them, with spin tested only at a narrow gap. Relaxed HSE06 takes HSE06's."]}, {"hop": "the vacancy moves", "saddles_on_the_way": 3, "at_the_highest": "a rearrangement on the way", "film's_change": {"furthest_move": "O by 3.00 Å", "move_over_0.5_Å": "4 O and 2 In", "bonds_broken": "5 In–O", "bonds_made": "4 In–O"}, "saddle": {"its_unstable_mode_moves_most": "O", "moving_O's_metals": "In at 2.09 Å (5 O), In at 2.18 Å (5 O), In at 2.37 Å (5 O)", "atoms_within_3.5_Å_of_the_moving_O_xyz": "O 0.00 0.00 0.00; In -0.70 -1.29 -1.50; In 1.82 1.07 0.52; In -0.80 0.20 2.22; O -1.84 -1.28 1.34; O 0.46 2.68 0.50; In -1.21 2.45 -0.82; O 1.13 0.76 2.58; O 1.03 -1.11 -2.68; In 1.19 -2.81 0.85; O 2.60 1.16 -1.41; O -2.84 1.46 0.27; In -3.32 -0.60 0.17; O -0.16 -3.34 -0.97", "imaginary_wavenumber_cm⁻¹": 144}, "end": {"metals_about_the_emptied_site": "In4"}, "end_over_the_start_eV": {"r²SCAN": 0.15, "HSE06": 0.15, "DD-PBE0": 0.14, "HISS": 0.14, "HSE06, relaxed": 0.12}, "barrier_eV": {"r²SCAN": 0.68, "HSE06": 0.73, "DD-PBE0": 0.73, "HISS": 0.81, "HSE06, relaxed": 0.71}, "barrier's_range_across_methods": {"eV": 0.13, "percent_of_their_mean": 18}, "zero-point_change_eV": -0.02, "rates": {"100 °C": {"prefactor_THz": 19.0, "log10_of_the_rate_per_second": {"r²SCAN": 4.1, "HSE06": 3.4, "DD-PBE0": 3.5, "HISS": 2.3, "HSE06, relaxed": 3.6}, "range_in_decades": 1.7}, "250 °C": {"prefactor_THz": 19.0, "log10_of_the_rate_per_second": {"r²SCAN": 6.7, "HSE06": 6.2, "DD-PBE0": 6.3, "HISS": 5.5, "HSE06, relaxed": 6.4}, "range_in_decades": 1.2}, "400 °C": {"prefactor_THz": 19.0, "log10_of_the_rate_per_second": {"r²SCAN": 8.2, "HSE06": 7.8, "DD-PBE0": 7.8, "HISS": 7.2, "HSE06, relaxed": 7.9}, "range_in_decades": 1.0}}}]}, {"charge": "0", "start": {"vacant_O_site_in_the_perfect_film": {"its_metals_(and_how_many_O_each_has)": "In at 2.12 Å (6 O), In at 2.15 Å (5 O), In at 2.17 Å (5 O), In at 2.47 Å (5 O)", "Bader_charge_e": -1.29, "electron's_potential_energy_over_the_mean_at_O_eV": -0.19}, "trapped_electrons": {"of_the_highest_filled_level": "In with 4 O has 17% (and gains 0.54 e), In with 3 O has 16% (and gains 0.48 e)", "closest_of_those_metals": "In–In at 2.80 Å, against 3.18 in the perfect film"}}, "search": "13 relaxations at neighbouring places, 14 NEBs and 10 saddles", "ionising": "It can give electrons to the conduction band. In r²SCAN the lowest such way found has its top 0.05 eV over the start. That is only an upper bound, and has no rate, since the band lies well over its true edge at this k-point.", "hops": "None with a converged saddle and its electrons trapped all the way was found within about 3.5 eV, which doesn't show that there is none."}], "note_on_the_runs": "A run of rough relaxations has up to four, with the time of all and the steps of the longest.", "run_times": ["rough r²SCAN relaxations of a search, in our DFT code, 7 runs (179 atoms): 32 to 360 s each on 8 vCPUs (AMD EPYC).", "rough r²SCAN bands, with their saddles and descents, in our DFT code, 38 runs (179 atoms): 128 to 1,003 s each on 8 vCPUs (AMD EPYC).", "r²SCAN saddle search and single point, in our DFT code, 4 runs (179 atoms): 316 to 515 s each on 8 vCPUs (AMD EPYC, Intel Xeon).", "single points in HSE06, DD-PBE0, HISS, with the search for lower states, in our DFT code, 6 runs (179 atoms): 38 to 62 s each on one H200.", "HSE06 saddle search and single point, in our DFT code, 3 runs (179 atoms): 32 s each on one H200.", "r²SCAN relaxation and single point, in our DFT code, 3 runs (179 atoms): 200 to 268 s each on 8 vCPUs (AMD EPYC, Intel Xeon).", "HSE06 relaxation and single point, in our DFT code, 3 runs (179 atoms): 22 to 25 s each on one H200.", "the whole cell's rough r²SCAN force constants, by finite differences, in our DFT code, 4 runs (179 atoms): 236 to 258 s each on one H200.", "the whole cell's rough r²SCAN force constants, by finite differences, in our DFT code (179 atoms): 210 s on one H100.", "single points in r²SCAN, HSE06, DD-PBE0, HISS, with the search for lower states, in our DFT code, 2 runs (179 atoms): 46 to 57 s each on one H100."]}